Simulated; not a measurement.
{"formula": "SrSi(AsO4)2", "space_group": "C2/m", "property": "elastic stiffness", "method": {"name": "r²SCAN, from the stresses under strains of about 1% with the atoms relaxed, at 0 K", "program": "dft", "known_error": "In our tests of r²SCAN on semiconductors and insulators without moments, the bulk modulus was typically 6% from the measured one (167 crystals), and the shear modulus 4%, mostly too high (57)."}, "notes": ["The constants are the independent ones, in Voigt's notation, with x along a and y in the plane of a and b.", "The first three moduli are a polycrystal's, as Hill's means of Reuss's and Voigt's bounds, and they give the sound speeds and the Debye temperature. The hydrostatic bulk modulus is a single crystal's, in the limit of zero pressure. The minimum conductivity is Cahill's estimate of what vibrations alone would carry in the same solid fully disordered, at high temperature, and isn't the crystal's.", "An elastically stable crystal can still have unstable vibrations.", "The remaining notes are on the crystal's structure and ground state.", "The gap in r²SCAN is typically 20 to 30% too narrow, by our tests."], "values": {"bulk_modulus_GPa": 80.6, "shear_modulus_GPa": 58.6, "young_modulus_GPa": 141, "poisson_ratio": 0.21, "elastically_stable": true, "elastic_constants_GPa": {"C11": 133, "C12": 69.9, "C13": 29.7, "C22": 276, "C23": 42.9, "C33": 124, "C44": 58.9, "C55": 54.5, "C66": 65.3, "C15": -22.0, "C25": -17.8, "C35": -16.3, "C46": -16.5}, "density_g_per_cm3": 4.34, "hydrostatic_bulk_modulus_GPa": 70.3, "bulk_modulus_bounds_GPa": [70.3, 90.9], "shear_modulus_bounds_GPa": [55.4, 61.8], "universal_anisotropy_index": 0.87, "bulk_over_shear_modulus": 1.38, "young_moduli_along_x_y_z_GPa": [108, 232, 112], "linear_compressibilities_along_x_y_z_per_TPa": [6.09, 1.35, 6.79], "longitudinal_sound_speed_km_per_s": 6.04, "transverse_sound_speed_km_per_s": 3.67, "mean_sound_speed_km_per_s": 4.06, "debye_temperature_K": 520, "minimum_lattice_thermal_conductivity_W_per_m_K": 1.4}, "structure": {"cell": {"a": 7.902, "b": 5.207, "c": 7.33, "beta": 93.94}, "sites": [["Sr", "2a", 0, 0, 0], ["Si", "2c", 0, 0, 0.5], ["As", "4i", 0.3672, 0, 0.6992], ["O", "4i", 0.2198, 0, 0.5239], ["O", "4i", 0.3104, 0, 0.9123], ["O", "8j", 0.0066, 0.2365, 0.3214]], "relaxed_in": "r²SCAN", "starting_structure": "a guess, made by putting other elements into a structure that a learned potential had relaxed, and scaling its cell"}, "ground_state": {"method": "r²SCAN", "program": "dft", "energy_above_hull_meV_per_atom": 71, "magnetic_order": "none"}, "run_times": {"this_property": ["r²SCAN relaxation in a fixed cell for the elastic constants, 9 runs (12 atoms, 128 k-points): from 10 s (5 steps) to 18 s (6 steps) on 16 vCPUs (Intel Xeon), summing to 1.9 min."]}}